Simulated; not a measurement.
{"formula": "Ra2HfSe4", "space_group": "I4/mmm", "property": "band gap", "method": {"name": "HSE06, without phonons or spin–orbit coupling, but for the values that name the coupling", "program": "dft", "known_error": "In our tests on 150 semiconductors to which it gave 1 to 4 eV, HSE06 missed the measured gap by 0.3 eV on average, and was up to about 1 eV too narrow in ionic ones."}, "notes": ["The change that spin–orbit coupling makes to the gap is from HSE06 made self-consistent with it.", "In our tests on 16 gaps under 4 eV, HSE06 with the coupling was 0.2 eV narrower than measured on average, and it can be 1 eV narrower in an ionic crystal.", "Coordinates of k are in the reciprocal axes of the conventional cell.", "The remaining notes are on the crystal's structure and ground state.", "Nearly all the compounds of Ra from which the hull is built are copies of like elements' compounds, so a missing competing phase is likelier than usual."], "values": {"band_gap_eV": 1.29, "gap_type": "indirect", "valence_top_at": "zone-boundary point k = (0.5, 0.5, 0.5)", "conduction_bottom_at": "Γ", "least_direct_gap_eV": 1.39, "least_direct_gap_at": "Γ", "band_gap_with_spin_orbit_eV": 1.18, "gap_type_with_spin_orbit": "direct, or nearly so", "least_direct_gap_with_spin_orbit_eV": 1.18}, "structure": {"cell": {"a": 5.169, "c": 16.74}, "sites": [["Ra", "4e", 0, 0, 0.3579], ["Hf", "2a", 0, 0, 0], ["Se", "4c", 0, 0.5, 0], ["Se", "4e", 0, 0, 0.1612]], "relaxed_in": "r²SCAN+rVV10", "starting_structure": "a guess, made by putting other elements into another crystal's structure, with its cell estimated from like compounds, by learned potentials and a fit to DFT's volumes"}, "ground_state": {"method": "r²SCAN+rVV10", "program": "dft", "energy_above_hull_meV_per_atom": 0, "band_gap_eV": 0.94, "band_gap_with_spin_orbit_eV": 0.83, "magnetic_order": "none"}, "run_times": {"this_property": ["HSE06 single point with band energies (7 atoms, 64 k-points, bands at 5 k-points): 26 s on 32 vCPUs (Intel Xeon).", "HSE06 single point with band energies (7 atoms, 25 k-points, bands at 1 k-point): 18 s on 16 vCPUs (Intel Xeon).", "HSE06+SOC single point with band energies (7 atoms, 25 k-points, bands at 1 k-point): 4.2 min on 32 vCPUs (Intel Xeon).", "Together these used 2.5 vCPU-hours."]}}